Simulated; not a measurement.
{"title": "Ordered monolayers of R–PO(OH)₂ (R = butyl) on bare Rh(111)", "method": "Plane-wave PAW DFT in VASP 6.6.1, at 0 K with no vibrations. rev-vdW-DF2 relaxed the structures, and r²SCAN+rVV10, optB88-vdW and BEEF-vdW are single points on those. The three vdW-DFs use VASP's recommended PAW datasets at 500 eV, and r²SCAN+rVV10 harder ones at 600 eV. The single points have real-space projectors, a dipole correction and on a metal a finer mesh of k-points than the relaxations. Smearing is Gaussian, of 0.15 eV on a metal and otherwise 0.03, and energies are extrapolated to none. At each density, rigid molecules with extended chains were packed from random starts, the learned potential PET-MAD-S with D3 relaxed and varied the best of those, and DFT relaxed the lowest few. The free molecule is the lowest of up to four conformers, with its chain extended. A second search on the potential began from the lowest arrangements of the heads and their protons that it had found with ethyl tails.", "known_errors": "This kind of calculation missed our marks against measured monolayers, each of which was compared at its measured density, or else at the one with the lowest energy per molecule. For 33 layers the change of work function was off by 0.5 to 0.6 eV (69 to 87%, by the functional), mostly too negative, which is about as poor as guessing one value. Only 8 of those were measured from a clean face, and there rev-vdW-DF2 was off by 0.4 eV (56%). The tilts of 22 were off by 23° (109%), mostly too large. The thicknesses of 13 were off by 18%, and the densities of 18 by 19%, both mostly too small. The energies are unchecked. A second, harder search of 55 random layers found a packing over 0.1 eV lower for 3 of them, by up to 0.3 eV (16%). It moved their changes of work function, which depend strongly on the packing, by about 0.14 eV (12%) on average, and by up to 1.6 eV. Finer k-points moved 16 layers' energies by at most 0.02 eV (0.3% on average). The layer is a perfect crystal with at most three molecules in its cell, on a flat face. So small a cell can space the heads unevenly, which overstates a layer's crowding. A real layer has disordered chains, domains and pinholes, and may rebuild the face, as thiolates do on Cu, Ag and Au by binding adatoms. The search started from the stated form of the head, with acidic protons free to move, so another form may be lower. No barrier to forming the layer, or to its falling apart, was calculated. The energies leave out the entropy that a gas loses on binding, and any solvent, so they don't by themselves say which density forms. ", "face": {"name": "bare Rh(111)", "made": "The slab was cut from the bulk crystal, with 4 atomic layers. The lowest 2 are held at the bulk's places. It keeps the lattice constants of r²SCAN+rVV10, and was relaxed again in each layer's own cell.", "caveat": "In r²SCAN+rVV10 this slab is slightly lower with weak magnetic moments, which are probably an artefact of the functional."}, "molecule": {"formula": "C₄H₁₁O₃P", "smiles": "OP(=O)(O)CCCC", "R": "butyl"}, "equation": "R–PO(OH)₂ → RPO₃H* + ½ H₂", "notation": "* marks what is on the face, and a negative energy is downhill from the clean face and the gas. A tilt is from the face's normal, and the thickness runs from the clean face's highest atom to each molecule's highest, both other than H, and is averaged over the cell's molecules. The change of work function is that of the vacuum level over the face, against that under the slab.", "layers": [{"molecules_per_nm²": 4.6, "area_per_molecule_Å²": 21.7, "molecules_in_the_cell": 2, "k_points": "5×9", "energy_of_the_equation_per_molecule_eV": {"rev-vdW-DF2": -1.73, "r²SCAN+rVV10": -2.0, "optB88-vdW": -1.99, "BEEF-vdW": -1.2}, "energy_per_area_in_rev-vdW-DF2_eV_per_nm²": -7.9, "change_of_work_function_eV": {"rev-vdW-DF2": -1.56, "r²SCAN+rVV10": -1.47, "optB88-vdW": -1.51, "BEEF-vdW": -1.34}, "work_function_of_the_clean_slab_eV": {"rev-vdW-DF2": 5.46, "r²SCAN+rVV10": 5.25, "optB88-vdW": 5.46, "BEEF-vdW": 5.36}, "tilt_of_each_tail_degrees": [34, 35], "thickness_Å": 7.6, "gauche_bonds_within_the_cell's_tails": 0, "each_molecule's_bonds_to_the_face_Å": ["O–Rh 2.11, O–Rh 2.13", "O–Rh 2.10, O–Rh 2.16"], "packings_relaxed_with_the_potential": 240, "DFT's_other_packings_above_it_eV_per_molecule": [0.04, 0.08, 0.17]}, {"molecules_per_nm²": 4.02, "area_per_molecule_Å²": 24.9, "molecules_in_the_cell": 1, "k_points": "8×9", "energy_of_the_equation_per_molecule_eV": {"rev-vdW-DF2": -1.75, "r²SCAN+rVV10": -2.04, "optB88-vdW": -2.0, "BEEF-vdW": -1.16}, "energy_per_area_in_rev-vdW-DF2_eV_per_nm²": -7.0, "change_of_work_function_eV": {"rev-vdW-DF2": -1.67, "r²SCAN+rVV10": -1.58, "optB88-vdW": -1.62, "BEEF-vdW": -1.47}, "work_function_of_the_clean_slab_eV": {"rev-vdW-DF2": 5.46, "r²SCAN+rVV10": 5.25, "optB88-vdW": 5.46, "BEEF-vdW": 5.36}, "tilt_of_each_tail_degrees": [58], "thickness_Å": 6.3, "gauche_bonds_within_the_cell's_tails": 0, "each_molecule's_bonds_to_the_face_Å": ["O–Rh 2.11, O–Rh 2.15"], "packings_relaxed_with_the_potential": 229, "DFT's_other_packings_above_it_eV_per_molecule": [0.01, 0.08, 0.18]}, {"molecules_per_nm²": 3.22, "area_per_molecule_Å²": 31.1, "molecules_in_the_cell": 1, "k_points": "6×9", "energy_of_the_equation_per_molecule_eV": {"rev-vdW-DF2": -1.77, "r²SCAN+rVV10": -2.05, "optB88-vdW": -2.0, "BEEF-vdW": -1.26}, "energy_per_area_in_rev-vdW-DF2_eV_per_nm²": -5.7, "change_of_work_function_eV": {"rev-vdW-DF2": -1.37, "r²SCAN+rVV10": -1.3, "optB88-vdW": -1.31, "BEEF-vdW": -1.18}, "work_function_of_the_clean_slab_eV": {"rev-vdW-DF2": 5.46, "r²SCAN+rVV10": 5.25, "optB88-vdW": 5.46, "BEEF-vdW": 5.37}, "tilt_of_each_tail_degrees": [66], "thickness_Å": 5.9, "gauche_bonds_within_the_cell's_tails": 0, "each_molecule's_bonds_to_the_face_Å": ["O–Rh 2.11, O–Rh 2.14"], "packings_relaxed_with_the_potential": 230, "DFT's_other_packings_above_it_eV_per_molecule": [0.01, 0.05]}], "between_the_densities": {"molecules_per_nm²_with_the_lowest_energy_per_molecule": {"rev-vdW-DF2": 3.22, "r²SCAN+rVV10": 3.22, "optB88-vdW": 3.22, "BEEF-vdW": 3.22}, "one_density_is_within_0.05_eV_of_the_lowest_in_every_method": true, "energy_of_each_added_molecule_eV": {"from 3.22 to 4.02 per nm²": {"rev-vdW-DF2": -1.7, "r²SCAN+rVV10": -2.0, "optB88-vdW": -2.0, "BEEF-vdW": -0.7}, "from 4.02 to 4.60 per nm²": {"rev-vdW-DF2": -1.6, "r²SCAN+rVV10": -1.7, "optB88-vdW": -1.9, "BEEF-vdW": -1.5}}, "note": "An added molecule's energy is a small difference between two layers, which magnifies their errors several times."}, "structure_of_one_layer": {"molecules_per_nm²": 4.6, "cell_Å": [[-6.696, -6.959, 0.0], [4.018, -2.32, 0.0], [0.0, 0.0, 36.0]], "atoms_Å": ["Rh 2.68 -3.09 1.00 held", "Rh 0.00 -1.55 3.19 held", "Rh 1.35 -2.32 5.38", "Rh 2.66 -3.13 7.55", "Rh 0.00 -3.09 1.00 held", "Rh 1.34 -3.87 3.19 held", "Rh -1.33 -2.32 5.33", "Rh -0.01 -3.11 7.48", "Rh -2.68 -7.73 1.00 held", "Rh -5.36 -6.19 3.19 held", "Rh -4.02 -6.96 5.38", "Rh -2.68 -7.74 7.50", "Rh 1.34 -0.77 1.00 held", "Rh 2.68 -1.55 3.19 held", "Rh 0.00 0.00 5.37", "Rh 1.34 -0.79 7.58", "Rh -1.34 -5.41 1.00 held", "Rh 0.00 -6.19 3.19 held", "Rh -2.68 -4.65 5.36", "Rh -1.33 -5.40 7.58", "Rh -4.02 -5.41 1.00 held", "Rh -2.68 -6.19 3.19 held", "Rh -1.33 -6.95 5.40", "Rh -4.02 -5.42 7.59", "Rh -2.68 -3.09 1.00 held", "Rh -1.34 -3.87 3.19 held", "Rh 0.00 -4.64 5.34", "Rh -2.68 -3.09 7.48", "O -5.45 -7.86 9.71", "P -6.83 -7.76 10.40", "O -7.99 -8.33 9.58", "O -7.16 -6.26 10.80", "C -6.63 -8.71 11.92", "C -7.80 -8.68 12.91", "C -7.54 -9.60 14.10", "C -8.73 -9.69 15.07", "H -8.03 -5.92 10.39", "H -5.70 -8.36 12.40", "H -6.44 -9.74 11.58", "H -8.72 -8.99 12.39", "H -7.96 -7.64 13.27", "H -6.64 -9.27 14.65", "H -7.30 -10.61 13.72", "H -8.51 -10.37 15.90", "H -8.97 -8.70 15.49", "H -9.63 -10.07 14.55", "O -1.33 -4.96 9.69", "P -2.70 -4.92 10.43", "O -3.84 -5.60 9.67", "O -3.10 -3.43 10.78", "C -2.41 -5.74 12.01", "C -3.63 -5.85 12.92", "C -3.32 -6.69 14.16", "C -4.50 -6.81 15.12", "H -3.97 -3.11 10.34", "H -1.59 -5.18 12.51", "H -2.03 -6.74 11.75", "H -4.47 -6.30 12.36", "H -3.97 -4.84 13.22", "H -2.46 -6.24 14.69", "H -3.00 -7.69 13.83", "H -4.26 -7.45 15.98", "H -4.80 -5.82 15.51", "H -5.39 -7.24 14.62"]}, "run_times": ["rev-vdW-DF2 relaxation of a molecule in VASP, with the learned potential PET-MAD-S choosing the steps, 4 runs (19 atoms): 325 to 1,616 s each on 32 vCPUs (AMD EPYC).", "single points of a molecule in VASP, in rev-vdW-DF2, optB88-vdW, BEEF-vdW (19 atoms): 177 s on 32 vCPUs (Intel Xeon).", "single points of a molecule in VASP, in r²SCAN+rVV10 (19 atoms): 283 s on 32 vCPUs (AMD EPYC).", "rev-vdW-DF2 relaxation of a molecule in VASP, with the learned potential PET-MAD-S choosing the steps (2 atoms): 160 s on 8 vCPUs (AMD EPYC).", "single points of a molecule in VASP, in rev-vdW-DF2, optB88-vdW, BEEF-vdW (2 atoms): 206 s on 8 vCPUs (AMD EPYC).", "single points of a molecule in VASP, in r²SCAN+rVV10 (2 atoms): 183 s on 8 vCPUs (AMD EPYC).", "search over packings with the learned potential PET-MAD-S and D3, 6 runs (52 to 64 atoms): 280 to 588 s each on 32 vCPUs (AMD EPYC, Intel Xeon).", "rev-vdW-DF2 relaxation in VASP, with the learned potential PET-MAD-S choosing the steps, 4 runs (64 atoms): 2,201 to 2,881 s each on 32 vCPUs (AMD EPYC, Intel Xeon).", "rev-vdW-DF2 relaxation in VASP, with the learned potential PET-MAD-S choosing the steps, 14 runs (16 to 38 atoms): 665 to 2,600 s each on 16 vCPUs (AMD EPYC, Intel Xeon).", "single points in VASP, in rev-vdW-DF2, optB88-vdW, BEEF-vdW (64 atoms): 4,425 s on 32 vCPUs (AMD EPYC).", "single points in VASP, in r²SCAN+rVV10, 6 runs (16 to 64 atoms): 1,963 to 8,862 s each on 32 vCPUs (AMD EPYC, Intel Xeon).", "single points in VASP, in rev-vdW-DF2, with spin (64 atoms): 1,539 s on 32 vCPUs (AMD EPYC).", "single points in VASP, in rev-vdW-DF2, optB88-vdW, BEEF-vdW, 7 runs (16 to 38 atoms): 1,677 to 7,510 s each on 16 vCPUs (AMD EPYC, Intel Xeon).", "search over packings with the learned potential PET-MAD-S and D3, 12 runs (28 to 38 atoms): 192 to 293 s each on 16 vCPUs (AMD EPYC, Intel Xeon).", "single points in VASP, in rev-vdW-DF2, with spin, 2 runs (34 to 38 atoms): 1,160 to 1,456 s each on 16 vCPUs (AMD EPYC)."]}